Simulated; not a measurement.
{"material": "Pm-3m SrTiO₃(110) on I4/mmm Bi₂O₂Se(103)", "family": "junctions of semiconductors and insulators", "design": {"substrate": "Bi2O2Se", "film": "SrTiO3", "fit": 1}, "method": "One abrupt interface between two stoichiometric slabs in vacuum, at 0 K, with the film strained to the substrate. Indices are on the axes of each space group's standard setting. Each crystal was relaxed beforehand in r²SCAN+rVV10 in VASP. The learned potential PET-MAD ranked its faces and endings, and with D3 chose the arrangement, and but for magnetic metals and some other magnets set the film's thinning and inner displacements and each slab's far face, which DFT holds as they are. r²SCAN+rVV10 in our DFT code (PAW, 480 eV, dipole correction) relaxed up to 6 Å on each side of the interface, and the same atoms of each slab alone, for up to three pairs of endings. The values are those of the pair with the highest work of separation less the cost of its two cuts, which is the potential's less what the bare slabs gain in DFT. Band edges are those of the unstrained bulk crystals in HSE06, plus any spin–orbit shift, lined up by the atoms' potentials in each slab's middle, and followed to the interface along any field there. The spin–orbit shifts of Bi₂O₂Se are HSE06's own, on that build. They're how far the whole zone's edges move, against the mean potential, when the coupling is turned on. The spin–orbit shifts of SrTiO₃ are from r²SCAN in VASP.", "check_against_measurements": {"summary": "The valence offsets were compared with published measurements on 103 pairs, whatever face was measured, and the conduction offsets on 40, many of them derived from measured gaps. They were 0.91 and 0.93 eV off (root mean square). Half of the valence offsets were within 0.38 eV, but 19 missed by over 1 eV, and the worst by 3.9 eV. Sorted afterwards, those with a face that is said to be made neutral by a partly filled plane, or with a warning of a field, did no better than predicting no change, and those with a gap of over 6 eV were about 1.2 eV off. The work and the dipole are unchecked. About a fifth of the library was added after this comparison: most of its magnets, ordered alloys and semimetals, every crystal of over 24 atoms, and those with Pr, Nd or a noble gas.", "properties": {"valence offset": {"bar": "missed, with a mean error in a change of 0.92 eV, against a bar of 0.35 and 1.76 for predicting no change", "least_change_taken_as_resolved": "0.95 eV"}, "conduction offset": {"bar": "missed, with a mean error in a change of 0.70 eV, against a bar of 0.35 and 1.42 for predicting no change", "least_change_taken_as_resolved": "0.95 eV"}}}, "known_limit": "Our DFT code often warns that a k-mesh, which is shifted off Γ, lacks the crystal's symmetry. For 107 bulk crystals with that warning, the HSE06 gaps were within 0.1 eV of VASP's. Its effect on the slabs is untested.", "warnings": ["Nothing tests how far the two crystals would react in time, or whether this interface could be grown. Other faces, endings or oxygen contents can give very different values."], "caution": "Some of these results are doubtful; see the notes after them.", "substrate": {"formula": "Bi2O2Se", "space_group": "I4/mmm", "lattice_lengths_A": [3.884, 3.884, 12.224], "face": "(103)", "cells_in_the_ending": 1, "outer_planes_before_relaxing": "O, BiSe at 0.6 Å, Bi at 0.9 Å, O at 1.4 Å", "on_the_relaxed_bare_face": "each element's outermost atom lies at a depth of 0.0 Å for O, 0.6 Å for Bi and 0.8 Å for Se", "hse06_gap_eV": 0.86, "r2scan_rvv10_gap_without_spin_orbit_coupling_eV": 0.85, "spin_orbit_coupling_included": true, "bare_ionisation_energy_eV": 5.48, "bare_electron_affinity_eV": 4.62}, "film": {"formula": "SrTiO3", "space_group": "Pm-3m", "lattice_lengths_A": [3.902, 3.902, 3.902], "face": "(110)", "cells_in_the_ending": 1, "outer_planes_before_relaxing": "O, SrTiO at 1.4 Å, O₂ at 2.8 Å (the cut goes through a plane of O₂, and leaves it partly filled, with O)", "on_the_relaxed_bare_face": "each element's outermost atom lies at a depth of 0.0 Å for O, 1.0 Å for Ti and 1.0 Å for Sr", "note": "The lattice lengths are the unstrained crystal's, and the bare levels the strained film's.", "hse06_gap_eV": 3.34, "r2scan_rvv10_gap_without_spin_orbit_coupling_eV": 2.27, "spin_orbit_coupling_included": true, "bare_ionisation_energy_eV": 7.11, "bare_electron_affinity_eV": 3.77}, "fit": "3 cells of SrTiO₃(110) on 2 of Bi₂O₂Se(103), with [001] along [010], in 65.6 Å² and 185 atoms; the film is strained by +2.0% and −0.4% in the plane and −0.3% along its normal", "values": {"valence_offset_eV": -1.68, "conduction_offset_eV": 0.8, "work_of_separation_J_per_m2": 1.18, "shortest_distance_across_A": 1.87, "interface_dipole_eV": -0.05, "alignment": "straddling (type I), with the lower conduction edge in Bi₂O₂Se and the higher valence edge in Bi₂O₂Se"}, "standard_errors": {}, "definitions": {"valence_offset_eV": "The film's valence edge less the substrate's.", "conduction_offset_eV": "The film's conduction edge less the substrate's.", "work_of_separation_J_per_m2": "The energy to part the interface into two relaxed slabs, with the film still strained.", "shortest_distance_across_A": "The shortest distance between an atom of the substrate and one of the film.", "interface_dipole_eV": "How far joining raises the film's levels against the substrate's, from where a common vacuum level puts them."}, "search": ["the learned potential PET-MAD, with D3's dispersion, relaxed 32 placings, and has a work of separation of 0.98 J/m² for this one", "Bi₂O₂Se ends, before relaxing and in one cell of its face, in O, BiSe at 0.6 Å, Bi at 0.9 Å, O at 1.4 Å", "SrTiO₃ ends, before relaxing and in one cell of its face, in O, SrTiO at 1.4 Å, O₂ at 2.8 Å (the cut goes through a plane of O₂, and leaves it partly filled, with O)"], "other_endings": [], "bonding": "shortest distance across 1.87 Å (Ti–O, the film's atom first); contacts within 1.17 times their covalent radii and 0.7 Å of both atoms' shortest: Ti–O 1.5 per nm² at 1.87 Å, O–Bi 3.0 per nm² at 2.16–2.30 Å, Sr–O 1.5 per nm² at 2.59 Å, Sr–Se 3.0 per nm² at 3.28–3.61 Å", "structure": {"cell_A": [[3.884, 0.0, 0.0], [0.0, 16.889, 0.0], [0.0, 0.0, 56.0]], "symbols": "O Bi Se Bi O O Bi Se Bi O O Bi Se Bi O O Bi Se Bi O O Bi Se Bi O O Bi Se Bi O O Bi Se Bi O O Bi Se Bi O O Bi Se Bi O O Bi Se Bi O O Bi Se Bi O O Bi Se Bi O O Bi Se Bi O O Bi Se Bi O O Bi Se Bi O O Bi Se Bi O O Sr Ti O O O Sr Ti O O O Sr Ti O O O Sr Ti O O O Sr Ti O O O Sr Ti O O O Sr Ti O O O Sr Ti O O O Sr Ti O O O Sr Ti O O O Sr Ti O O O Sr Ti O O O Sr Ti O O O Sr Ti O O O Sr Ti O O O Sr Ti O O O Sr Ti O O O Sr Ti O O O Sr Ti O O O Sr Ti O O O Sr Ti O O", "substrate_atoms": 80, "positions_from_the_learned_potential_A": [[1.91, 6.69, 7.36], [1.92, 4.45, 7.89], [3.87, 1.99, 8.15], [3.8, 7.52, 8.19], [3.86, 5.38, 8.7], [1.93, 4.14, 10.08], [1.94, 1.85, 10.49], [1.97, 7.63, 10.72], [3.87, 4.98, 11.04], [3.88, 2.8, 11.51], [1.94, 1.41, 12.87], [3.88, 7.6, 13.4], [1.94, 4.96, 13.57], [3.88, 2.32, 13.74], [3.88, 0.07, 14.28], [3.88, 7.17, 15.68], [3.88, 4.92, 16.22], [1.94, 2.28, 16.38], [1.94, 8.08, 16.55], [1.94, 5.83, 17.09], [3.88, 4.49, 18.49], [3.88, 2.24, 19.03], [3.88, 8.04, 19.2], [1.94, 5.4, 19.36], [1.94, 3.15, 19.9], [3.88, 1.81, 21.3], [1.94, 8.0, 21.84], [3.88, 5.36, 22.01], [1.94, 2.72, 22.17], [1.94, 0.47, 22.71], [1.93, 7.52, 24.1], [1.75, 5.22, 24.75], [3.84, 2.72, 24.9], [1.96, 0.07, 24.97], [3.76, 6.22, 25.63], [1.71, 5.02, 27.09], [1.47, 2.65, 27.88], [0.15, 16.71, 27.73], [3.63, 5.86, 27.86], [3.56, 3.73, 28.51], [3.86, 15.13, 7.36], [3.86, 12.89, 7.89], [1.93, 10.44, 8.15], [1.86, 15.97, 8.19], [1.92, 13.82, 8.7], [3.88, 12.58, 10.08], [3.88, 10.29, 10.49], [0.03, 16.08, 10.72], [1.93, 13.43, 11.04], [1.93, 11.24, 11.51], [3.88, 9.85, 12.87], [1.94, 16.04, 13.4], [3.88, 13.4, 13.57], [1.94, 10.76, 13.74], [1.94, 8.51, 14.28], [1.94, 15.61, 15.68], [1.94, 13.36, 16.22], [3.88, 10.72, 16.38], [3.88, 16.53, 16.55], [3.88, 14.27, 17.09], [1.94, 12.93, 18.49], [1.94, 10.68, 19.03], [1.94, 16.49, 19.2], [3.88, 13.85, 19.36], [3.88, 11.59, 19.9], [1.94, 10.25, 21.3], [3.88, 16.44, 21.84], [1.94, 13.81, 22.01], [3.88, 11.17, 22.17], [3.88, 8.91, 22.71], [0.03, 16.06, 24.12], [0.05, 13.75, 24.72], [2.04, 11.17, 24.81], [3.78, 8.43, 24.93], [2.0, 14.72, 25.49], [0.17, 13.25, 26.99], [0.49, 10.85, 27.38], [2.38, 8.74, 27.52], [1.79, 14.49, 27.79], [1.04, 10.87, 29.5], [1.17, 8.06, 48.64], [3.11, 3.64, 47.55], [1.17, 6.65, 47.62], [3.11, 6.18, 47.74], [1.17, 4.75, 46.31], [1.17, 7.57, 46.07], [3.11, 6.37, 44.8], [1.17, 3.59, 44.83], [3.11, 3.49, 44.83], [1.17, 7.74, 43.45], [1.17, 4.92, 43.45], [3.11, 3.51, 42.08], [1.17, 6.33, 42.08], [3.11, 6.33, 42.08], [1.17, 4.92, 40.7], [1.17, 7.74, 40.7], [3.11, 6.33, 39.33], [1.17, 3.51, 39.33], [3.11, 3.51, 39.33], [1.17, 7.74, 37.95], [1.17, 4.92, 37.95], [3.11, 3.51, 36.58], [1.17, 6.33, 36.58], [3.11, 6.33, 36.58], [1.17, 4.93, 35.14], [1.17, 7.73, 35.27], [3.11, 6.4, 33.92], [1.19, 3.56, 33.85], [3.12, 3.43, 33.85], [1.18, 7.49, 32.65], [1.18, 4.64, 32.31], [3.18, 3.47, 31.13], [1.17, 6.48, 31.17], [3.09, 6.0, 30.94], [1.07, 7.76, 29.99], [1.17, 13.69, 48.64], [3.11, 9.27, 47.55], [1.17, 12.28, 47.62], [3.11, 11.81, 47.74], [1.17, 10.38, 46.31], [1.17, 13.2, 46.07], [3.11, 12.0, 44.8], [1.17, 9.22, 44.83], [3.11, 9.12, 44.83], [1.17, 13.37, 43.45], [1.17, 10.55, 43.45], [3.11, 9.14, 42.08], [1.17, 11.96, 42.08], [3.11, 11.96, 42.08], [1.17, 10.55, 40.7], [1.17, 13.37, 40.7], [3.11, 11.96, 39.33], [1.17, 9.14, 39.33], [3.11, 9.14, 39.33], [1.17, 13.37, 37.95], [1.17, 10.55, 37.95], [3.11, 9.14, 36.58], [1.17, 11.96, 36.58], [3.11, 11.96, 36.58], [1.16, 10.59, 35.13], [1.18, 13.41, 35.26], [3.1, 11.93, 33.74], [1.14, 9.22, 33.75], [3.1, 9.09, 33.83], [1.13, 13.28, 32.58], [1.14, 10.36, 32.31], [3.04, 9.36, 30.7], [1.17, 12.16, 30.87], [3.05, 12.03, 31.14], [1.14, 13.72, 29.92], [1.17, 2.43, 48.64], [3.11, 14.9, 47.55], [1.17, 1.02, 47.62], [3.11, 0.55, 47.74], [1.17, 16.01, 46.31], [1.17, 1.94, 46.07], [3.11, 0.74, 44.8], [1.17, 14.85, 44.83], [3.11, 14.75, 44.83], [1.17, 2.11, 43.45], [1.17, 16.18, 43.45], [3.11, 14.77, 42.08], [1.17, 0.7, 42.08], [3.11, 0.7, 42.08], [1.17, 16.18, 40.7], [1.17, 2.11, 40.7], [3.11, 0.7, 39.33], [1.17, 14.77, 39.33], [3.11, 14.77, 39.33], [1.17, 2.11, 37.95], [1.17, 16.18, 37.95], [3.11, 14.77, 36.58], [1.17, 0.7, 36.58], [3.11, 0.7, 36.58], [1.17, 16.22, 35.16], [1.17, 2.12, 35.26], [3.11, 0.68, 33.93], [1.17, 14.72, 33.84], [3.12, 14.79, 33.85], [1.17, 1.89, 32.59], [1.22, 16.01, 32.29], [3.14, 14.76, 31.25], [1.16, 0.77, 31.21], [3.18, 0.5, 31.07], [1.35, 2.19, 29.96]], "relaxed_positions_A": [[1.91, 6.69, 7.36], [1.92, 4.45, 7.89], [3.87, 1.99, 8.15], [3.8, 7.52, 8.19], [3.86, 5.38, 8.7], [1.93, 4.14, 10.08], [1.94, 1.85, 10.49], [1.97, 7.63, 10.72], [3.87, 4.98, 11.04], [3.88, 2.8, 11.51], [1.94, 1.41, 12.87], [3.88, 7.6, 13.4], [1.94, 4.96, 13.57], [3.88, 2.32, 13.74], [3.88, 0.07, 14.28], [3.88, 7.17, 15.68], [3.88, 4.92, 16.22], [1.94, 2.28, 16.38], [1.94, 8.08, 16.55], [1.94, 5.83, 17.09], [3.88, 4.49, 18.49], [3.88, 2.24, 19.03], [3.88, 8.04, 19.2], [1.94, 5.4, 19.36], [1.94, 3.15, 19.9], [3.88, 1.81, 21.3], [1.94, 8.0, 21.84], [3.88, 5.36, 22.01], [1.94, 2.72, 22.17], [1.94, 0.47, 22.71], [1.93, 7.58, 24.14], [1.89, 5.35, 24.74], [3.88, 2.65, 24.84], [1.95, 0.14, 24.92], [3.85, 6.26, 25.59], [1.87, 5.0, 27.01], [1.83, 2.81, 27.8], [0.06, 16.78, 27.99], [3.88, 5.88, 27.91], [3.79, 3.77, 28.4], [3.86, 15.13, 7.36], [3.86, 12.89, 7.89], [1.93, 10.44, 8.15], [1.86, 15.97, 8.19], [1.92, 13.82, 8.7], [3.88, 12.58, 10.08], [3.88, 10.29, 10.49], [0.03, 16.08, 10.72], [1.93, 13.43, 11.04], [1.93, 11.24, 11.51], [3.88, 9.85, 12.87], [1.94, 16.04, 13.4], [3.88, 13.4, 13.57], [1.94, 10.76, 13.74], [1.94, 8.51, 14.28], [1.94, 15.61, 15.68], [1.94, 13.36, 16.22], [3.88, 10.72, 16.38], [3.88, 16.53, 16.55], [3.88, 14.27, 17.09], [1.94, 12.93, 18.49], [1.94, 10.68, 19.03], [1.94, 16.49, 19.2], [3.88, 13.85, 19.36], [3.88, 11.59, 19.9], [1.94, 10.25, 21.3], [3.88, 16.44, 21.84], [1.94, 13.81, 22.01], [3.88, 11.17, 22.17], [3.88, 8.91, 22.71], [0.01, 16.06, 24.14], [0.04, 13.78, 24.84], [1.94, 10.98, 24.76], [3.86, 8.57, 24.9], [1.97, 14.75, 25.48], [0.11, 13.28, 27.05], [1.71, 11.21, 27.74], [3.72, 9.25, 28.03], [1.87, 14.66, 27.83], [1.74, 11.2, 29.97], [1.75, 8.72, 48.76], [3.69, 4.29, 47.68], [1.75, 7.31, 47.74], [3.69, 6.83, 47.86], [1.75, 5.4, 46.43], [1.75, 8.23, 46.19], [3.69, 7.03, 44.92], [1.75, 4.25, 44.95], [3.69, 4.15, 44.95], [1.75, 8.39, 43.57], [1.75, 5.58, 43.57], [3.69, 4.17, 42.2], [1.75, 6.98, 42.2], [3.69, 6.98, 42.2], [1.75, 5.58, 40.82], [1.75, 8.39, 40.82], [3.69, 6.98, 39.45], [1.75, 4.17, 39.45], [3.69, 4.17, 39.45], [1.75, 8.39, 38.07], [1.75, 5.58, 38.07], [3.69, 4.17, 36.7], [1.75, 6.98, 36.7], [3.69, 6.98, 36.7], [1.75, 5.56, 35.29], [1.75, 8.31, 35.28], [3.69, 7.07, 33.93], [1.73, 4.17, 34.02], [3.7, 4.17, 33.91], [1.74, 8.48, 32.42], [1.75, 5.54, 32.49], [3.71, 4.06, 30.97], [1.75, 6.84, 31.23], [3.69, 7.13, 31.15], [1.74, 5.79, 29.72], [1.75, 14.35, 48.76], [3.69, 9.92, 47.68], [1.75, 12.94, 47.74], [3.69, 12.46, 47.86], [1.75, 11.03, 46.43], [1.75, 13.86, 46.19], [3.69, 12.66, 44.92], [1.75, 9.88, 44.95], [3.69, 9.78, 44.95], [1.75, 14.02, 43.57], [1.75, 11.21, 43.57], [3.69, 9.8, 42.2], [1.75, 12.61, 42.2], [3.69, 12.61, 42.2], [1.75, 11.21, 40.82], [1.75, 14.02, 40.82], [3.69, 12.61, 39.45], [1.75, 9.8, 39.45], [3.69, 9.8, 39.45], [1.75, 14.02, 38.07], [1.75, 11.21, 38.07], [3.69, 9.8, 36.7], [1.75, 12.61, 36.7], [3.69, 12.61, 36.7], [1.75, 11.19, 35.35], [1.75, 14.07, 35.39], [3.69, 12.59, 33.95], [1.75, 9.83, 33.9], [3.69, 9.75, 33.98], [1.74, 13.99, 32.73], [1.74, 11.2, 32.65], [3.69, 9.95, 31.24], [1.76, 12.67, 31.13], [3.68, 12.65, 31.38], [1.74, 14.19, 30.08], [1.75, 3.09, 48.76], [3.69, 15.55, 47.68], [1.75, 1.68, 47.74], [3.69, 1.2, 47.86], [1.75, 16.66, 46.43], [1.75, 2.6, 46.19], [3.69, 1.4, 44.92], [1.75, 15.51, 44.95], [3.69, 15.41, 44.95], [1.75, 2.76, 43.57], [1.75, 16.84, 43.57], [3.69, 15.43, 42.2], [1.75, 1.36, 42.2], [3.69, 1.36, 42.2], [1.75, 16.84, 40.82], [1.75, 2.76, 40.82], [3.69, 1.36, 39.45], [1.75, 15.43, 39.45], [3.69, 15.43, 39.45], [1.75, 2.76, 38.07], [1.75, 16.84, 38.07], [3.69, 15.43, 36.7], [1.75, 1.36, 36.7], [3.69, 1.36, 36.7], [1.75, 16.93, 35.28], [1.75, 2.82, 35.34], [3.68, 1.28, 34.0], [1.75, 15.37, 33.95], [3.7, 15.48, 34.0], [1.76, 2.68, 32.64], [1.78, 16.69, 32.43], [3.7, 15.34, 31.29], [1.72, 1.43, 31.35], [3.72, 1.22, 31.29], [1.81, 2.66, 29.95]], "largest_force_eV_per_A": 0.058}, "notes_on_the_results": {"warnings": ["SrTiO₃'s bare levels, and so the dipole, are those of its partly filled plane, and may be far from a real surface's. So may the line-up, where the crystals hardly bond.", "The joined cell has rearranged, moving an atom of Se in Bi₂O₂Se by 2.0 Å and an atom of O in SrTiO₃ by 2.6 Å, and another search could end elsewhere.", "The crystals have begun to react or mix, and the values include that. These atoms have lost at least half of their shortest bonds to their own crystal, and are bonded to the other: 1 O of Bi₂O₂Se (from Bi to Ti).", "The comparison with measurements had no search of the whole zone, and took every spin–orbit shift from r²SCAN, so it doesn't test how the edges of Bi₂O₂Se are found here."]}, "run_times": ["structure search with the learned potential PET-MAD and D3 (185 atoms): 514 s on 16 vCPUs (AMD EPYC).", "r²SCAN+rVV10 potentials and edges of a bulk crystal in our DFT code, 2 runs (5 atoms): 4 to 5 s each on 16 vCPUs (AMD EPYC).", "HSE06 band edges of a bulk crystal in our DFT code, 2 runs (5 atoms): 5 to 6 s each on 16 vCPUs (AMD EPYC, Intel Xeon).", "r²SCAN+rVV10 relaxation of a slab in our DFT code, 4 runs (80 to 185 atoms): 98 to 4,049 s each on 16 vCPUs (AMD EPYC, Intel Xeon).", "r²SCAN+rVV10 single point of a slab in our DFT code, 3 runs (80 to 185 atoms): 105 to 507 s each on 16 vCPUs (Intel Xeon).", "HSE06 band edges of Bi₂O₂Se, at listed points and over the zone, in our DFT code (5 atoms): 14 s on 16 vCPUs (AMD EPYC).", "HSE06 band edges of Bi₂O₂Se over the zone, without and with spin–orbit coupling, each started from r²SCAN, in our DFT code (5 atoms): 34 s on 16 vCPUs (Intel Xeon).", "HSE06 band edges of SrTiO₃, at listed points and over the zone, in our DFT code (5 atoms): 12 s on 16 vCPUs (Intel Xeon)."]}